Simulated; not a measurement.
{"series": "The midpoint of the slip by 1/6[1 1 -2] on (1 1 1) in fcc Au(1−x)Ni(x)", "what_changes": "the composition", "about": "These values are gathered from the members' own records, and the series may have further members that aren't given here. A pair of members is compared in the methods that have both. The methods disagree on it if two put it in opposite orders, each by more than any stated margin, and it's otherwise too close to tell if one is within that margin. Signs are counted likewise. A percentage is null where the mean size is within the margin. Agreement between methods doesn't show that they're right.", "quantities": [{"quantity": "the fault's energy, in mJ/m²", "methods_and_checks": ["r²SCAN relaxed a member in the DFT code, with plane waves and PAW, and any other functional is a single point on that structure, scaled to its own volume but for HSE06 and TASK. The energy of slip hasn't been checked against measurements."], "members": [{"member": "x = 0", "r2SCAN": 72.0, "PBEsol": 90.1, "RPBE": 62.4}, {"member": "x = 0.083", "note": "Its 3 quasirandom cells span 0.0 mJ/m². For 19 of the structures r²SCAN's search found a state with moments on most atoms of an element, of up to 0.8 μB, and up to 1.5 meV an atom lower. The host isn't a magnet, so that was taken as the functional's error, and the state without spin is given.", "r2SCAN": 87.2, "PBEsol": 104.0, "RPBE": 75.2}], "agreement": {"margin": 3.0, "all methods": {"on_each_member's_sign": {"agree": 2, "disagree": 0}, "on_each_pair's_order": {"agree": 1, "disagree": 0}}, "PBEsol against r2SCAN": {"on_each_member's_sign": {"agree": 2, "disagree": 0}, "on_each_pair's_order": {"agree": 1, "disagree": 0}, "mean_difference": 17.4, "mean_absolute_difference_as_percent_of_the_mean_size": 21.9, "mean_absolute_difference_in_changes_between_members_as_percent_of_their_mean_size": 8.6}, "RPBE against r2SCAN": {"on_each_member's_sign": {"agree": 2, "disagree": 0}, "on_each_pair's_order": {"agree": 1, "disagree": 0}, "mean_difference": -10.8, "mean_absolute_difference_as_percent_of_the_mean_size": 13.6, "mean_absolute_difference_in_changes_between_members_as_percent_of_their_mean_size": 15.8}}}]}